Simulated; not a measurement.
{"property": "segregation of a dopant, solute or vacancy to a planar fault", "host": "Ru", "host_structure": "hcp", "fault": "coherent twin boundary on (1 0 -1 2)", "guest": "Co on a site of Ru", "series": ["Guests on sites of Ru at the coherent twin boundary on (1 0 -1 2) in hcp Ru"], "definition": "A segregation energy is that of the cell with the guest at a site, less that with it at the reference, 8.2 Å from the fault's middle. A negative one means that the fault binds the guest. The crystal is mirrored across the boundary.", "method": "r²SCAN, with plane waves and PAW, in a fixed periodic cell of 264 sites, in which the faults lie 17 Å apart and the guest 10.3 Å from its images. The learned potential PET-MAD, which knows no charge, relaxed 15 starts, with the guest or its neighbours pushed off each site. r²SCAN relaxed every atom, from each ideal site, keeping each start's symmetry. The plane waves faded out smoothly about a cutoff of 510 eV, with Gaussian smearing of 0.2 eV, and energies are taken to zero width. It was relaxed on 3×3×1 k-points, and its energy is on 6×6×2. The DFT code's search for lower electronic states ran on each final structure, on the coarser mesh, and included magnetic ones. PBEsol and RPBE repeated the main sites as single points on r²SCAN's structures, at 390 and 390 eV. The structures were scaled by 0.996 for PBEsol and 1.011 for RPBE, which brings the pure host to that functional's own volume. There is no spin–orbit coupling, and no vibration or temperature. Neighbours are listed out to 3.22 Å, or to 1.22 times the nearest one's distance if that is more.", "known_errors": "These segregation energies haven't been checked against measurements. Wider or longer cells, or denser k-meshes, moved the energies of ten substitutional solutes in nonmagnetic elemental metals by 0.005 eV (5%) on average, and at most by 0.02. Larger cells weren't tried in compounds. A search with three times the starts and no symmetry changed one of 13 cases drawn at random, none of them an interstitial, by over 0.01 eV. That was Ni in TiN, by 0.06, which can leave its site in several directions. A metal's expansion is an estimate, corrected by the finer mesh's stress and a guessed stiffness, and can differ by 0.05 Å from its relaxed structure's.", "doubts": ["Some of these results are doubtful; see the notes after them."], "segregation_energy_on_the_tighter_site_in_the_fault's_middle_plane_eV": {"r2SCAN": -0.498, "PBEsol": -0.503, "RPBE": -0.417}, "agreement": "The methods agree on the sign. They span 0.086, or 18% of their mean size.", "sites": [{"height_ang": 0.0, "segregation_energy_eV": {"r2SCAN": -0.498, "PBEsol": -0.503, "RPBE": -0.417}, "r2SCAN": {"without_the_guest": {"neighbours_ang": "4 Ru at 2.530, 1 Ru at 2.589, 4 Ru at 2.641, 2 Ru at 2.704", "bader_charge_e": -0.01}, "neighbours_ang": "4 Ru at 2.493, 1 Ru at 2.582, 4 Ru at 2.596, 2 Ru at 2.731", "move_off_the_site_ang": 0.03, "bader_charge_e": 0.17, "moment_muB": 1.59, "segregation_on_the_coarser_mesh_eV": -0.507}}, {"height_ang": 0.0, "segregation_energy_eV": {"r2SCAN": 0.141, "PBEsol": 0.277, "RPBE": 0.183}, "r2SCAN": {"without_the_guest": {"neighbours_ang": "1 Ru at 2.589, 4 Ru at 2.669, 2 Ru at 2.704, 4 Ru at 2.928, 2 Ru at 2.934", "bader_charge_e": 0.01}, "neighbours_ang": "1 Ru at 2.548, 2 Ru at 2.675, 4 Ru at 2.682, 4 Ru at 2.919, 2 Ru at 2.946", "move_off_the_site_ang": 0.01, "bader_charge_e": 0.28, "moment_muB": 1.85, "segregation_on_the_coarser_mesh_eV": 0.135}}, {"height_ang": -1.31, "segregation_energy_eV": {"r2SCAN": -0.121}, "r2SCAN": {"without_the_guest": {"neighbours_ang": "1 Ru at 2.619, 2 Ru at 2.641, 2 Ru at 2.647, 2 Ru at 2.669, 2 Ru at 2.704, 2 Ru at 2.715, 1 Ru at 2.802", "bader_charge_e": -0.01}, "neighbours_ang": "2 Ru at 2.601, 2 Ru at 2.609, 1 Ru at 2.638, 2 Ru at 2.668, 2 Ru at 2.691, 2 Ru at 2.709, 1 Ru at 2.846", "move_off_the_site_ang": 0.02, "bader_charge_e": 0.22, "moment_muB": 1.71, "segregation_on_the_coarser_mesh_eV": -0.129}}, {"height_ang": -7.66, "segregation_energy_eV": {"r2SCAN": 0.018}, "r2SCAN": {"without_the_guest": {"neighbours_ang": "3 Ru at 2.635, 2 Ru at 2.644, 1 Ru at 2.652, 4 Ru at 2.704, 2 Ru at 2.709", "bader_charge_e": 0.0}, "neighbours_ang": "3 Ru at 2.619, 2 Ru at 2.627, 1 Ru at 2.636, 6 Ru at 2.693", "move_off_the_site_ang": 0.0, "bader_charge_e": 0.19, "moment_muB": 1.58, "segregation_on_the_coarser_mesh_eV": 0.011}}, {"height_ang": -8.18, "role": "the reference", "stands_at_eV": 0.0, "r2SCAN": {"without_the_guest": {"neighbours_ang": "4 Ru at 2.637, 2 Ru at 2.654, 2 Ru at 2.697, 2 Ru at 2.704, 2 Ru at 2.709", "bader_charge_e": 0.0}, "neighbours_ang": "4 Ru at 2.621, 2 Ru at 2.639, 2 Ru at 2.684, 4 Ru at 2.695", "move_off_the_site_ang": 0.0, "bader_charge_e": 0.2, "moment_muB": 1.59}}], "relaxation_volume_at_the_reference_from_the_cell's_pressure_r2SCAN_ang3": -2.3, "clean_fault_r2SCAN": {"energy_mJ_per_m2": 981, "expansion_along_the_normal_ang": 0.09, "volume_for_each_site_ang3": 13.57}, "perfect_crystal_r2SCAN": {"space_group": "P6_3/mmc (194)", "unstrained_cell_to_which_the_indices_refer": {"a_ang": 2.704, "b_ang": 2.704, "c_ang": 4.263, "alpha": 90.0, "beta": 90.0, "gamma": 120.0}, "bulk_modulus_at_fixed_shape_and_sites_GPa": 338}, "structures_r2SCAN": {"about": "The atoms are those nearest the guest, in Å from it, with z along the fault's normal.", "cell_ang": [[8.113, -6.333, 0.0], [8.113, 6.333, 0.0], [0.0, 0.0, 34.85]], "at_a_height_of_0.0_ang": ["Co 0.000 0.000 0.000", "Ru -1.325 -0.902 -1.910", "Ru -1.325 -0.902 1.910", "Ru 1.325 -0.902 -1.910", "Ru 1.325 -0.902 1.910", "Ru 0.000 -2.582 0.000", "Ru -1.343 1.796 -1.308", "Ru -1.343 1.796 1.308", "Ru 1.343 1.796 -1.308", "Ru 1.343 1.796 1.308", "Ru 2.730 -0.032 0.000", "Ru -2.730 -0.032 0.000", "Ru 0.000 0.845 -3.433", "Ru 0.000 0.845 3.433", "Ru 0.000 3.708 0.000", "Ru 2.697 -2.618 0.000", "Ru -2.697 -2.618 0.000", "Ru 0.000 -2.902 -2.899", "Ru 0.000 -2.902 2.899", "Ru -2.703 0.843 -3.437", "Ru -2.703 0.843 3.437", "Ru 2.703 0.843 -3.437", "Ru 2.703 0.843 3.437", "Ru 0.000 3.426 -2.910", "Ru 0.000 3.426 2.910", "Ru -2.702 3.701 0.000", "Ru 2.702 3.701 0.000", "Ru 4.061 -0.916 -1.953", "Ru 4.061 -0.916 1.953", "Ru -4.061 -0.916 -1.953"], "at_the_reference": ["Co 0.000 0.000 0.000", "Ru -1.335 0.856 2.086", "Ru 0.000 2.568 0.525", "Ru 1.335 0.856 2.086", "Ru 0.000 -0.289 -2.606", "Ru 1.337 -2.008 -1.070", "Ru -1.337 -2.008 -1.070", "Ru 1.344 -1.734 1.547", "Ru -1.344 -1.734 1.547", "Ru 2.693 0.001 -0.001", "Ru -2.693 0.001 -0.001", "Ru -1.347 1.722 -1.579", "Ru 1.347 1.722 -1.579", "Ru 0.000 -0.874 3.642", "Ru -2.703 2.582 0.515", "Ru 2.703 2.582 0.515", "Ru 2.704 -0.277 -2.621", "Ru -2.704 -0.277 -2.621", "Ru 0.000 -3.748 0.518", "Ru 0.000 2.868 3.147", "Ru 0.000 -2.869 -3.159", "Ru 2.704 -0.872 3.641", "Ru -2.704 -0.872 3.641", "Ru -4.059 0.853 2.094", "Ru -1.353 4.314 -1.068", "Ru 1.353 4.314 -1.068", "Ru 4.059 0.853 2.094", "Ru 2.705 -3.746 0.518", "Ru -2.705 -3.746 0.518", "Ru 4.055 -2.019 -1.065"]}, "notes_on_the_results": {"doubts": ["In PBEsol the largest moments at the main sites are 0, 0 and 0.84 μB, unlike r²SCAN's, so its energies are of another magnetic state.", "In RPBE the largest moments at the main sites are 0.58, 0.59 and 1.34 μB, unlike r²SCAN's, so its energies are of another magnetic state."]}, "run_times": ["r²SCAN relaxation of the perfect crystal, in the DFT code (2 atoms): 19 s on 8 vCPUs (AMD EPYC).", "a search of a boundary's structures on the learned potential PET-MAD (44 atoms): 78 s on 16 vCPUs (AMD EPYC).", "r²SCAN relaxation of a fault, with single points of it and of the perfect crystal, in the DFT code (44 atoms): 1,285 s on 16 vCPUs (AMD EPYC).", "a search of a guest's sites and forms on the learned potential PET-MAD (264 atoms): 60 s on 16 vCPUs (Intel Xeon).", "r²SCAN runs of the wide cell without a guest, in the DFT code, 2 runs (264 atoms): 548 to 813 s each on 16 vCPUs (AMD EPYC).", "r²SCAN relaxation and single point of a guest at one site, in the DFT code, 5 runs (264 atoms): 187 to 253 s each on one H200.", "PBEsol search for the perfect crystal's volume, in the DFT code (2 atoms): 7 s on 8 vCPUs (AMD EPYC).", "PBEsol single points on r²SCAN's structures, in the DFT code, 2 runs (264 atoms): 115 to 118 s each on one H200.", "PBEsol single points on r²SCAN's structures, in the DFT code (264 atoms): 2,354 s on 32 vCPUs (Intel Xeon).", "RPBE search for the perfect crystal's volume, in the DFT code (2 atoms): 9 s on 8 vCPUs (AMD EPYC).", "RPBE single points on r²SCAN's structures, in the DFT code, 3 runs (264 atoms): 86 to 163 s each on one H200."]}